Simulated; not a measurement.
{"formula": "K5BiO5", "space_group": "C2/c", "property": "band gap", "method": {"name": "HSE06, without phonons or spin–orbit coupling, but for the values that name the coupling", "program": "dft", "known_error": "In our tests on 150 semiconductors to which it gave 1 to 4 eV, HSE06 missed the measured gap by 0.3 eV on average, and was up to about 1 eV too narrow in ionic ones."}, "notes": ["The change that spin–orbit coupling makes to the gap is from HSE06 made self-consistent with it."], "structure": {"cell": {"a": 6.968, "b": 11.784, "c": 11.006, "beta": 107.97}, "sites": [["K", "4e", 0, 0.0596, 0.25], ["K", "8f", 0.1031, 0.1385, 0.5396], ["K", "8f", 0.1237, 0.4084, 0.099], ["Bi", "4e", 0, 0.6525, 0.25], ["O", "4e", 0, 0.8289, 0.25], ["O", "8f", 0.1615, 0.3502, 0.6157], ["O", "8f", 0.2252, 0.4418, 0.878]], "relaxed_in": "r²SCAN", "starting_structure": "a guess, made by putting other elements into another crystal's structure, and relaxing or resizing it with learned potentials"}, "values": {"band_gap_eV": 3.04, "gap_type": "direct", "valence_top_at": "Γ", "conduction_bottom_at": "Γ", "least_direct_gap_eV": 3.04, "band_gap_with_spin_orbit_eV": 3.05, "least_direct_gap_with_spin_orbit_eV": 3.05}, "ground_state": {"method": "r²SCAN", "program": "dft", "energy_above_hull_meV_per_atom": 0, "band_gap_eV": 2.0, "band_gap_with_spin_orbit_eV": 2.02, "magnetic_order": "none"}, "run_times": {"this_property": ["HSE06 single point with band energies (22 atoms, 24 k-points, bands at 2 k-points): 27 s on 16 vCPUs (AMD EPYC).", "HSE06 single point (22 atoms, 12 k-points): 21 s on 16 vCPUs (Intel Xeon).", "HSE06+SOC single point (22 atoms, 12 k-points): 78 s on 16 vCPUs (AMD EPYC).", "Together these used 34 vCPU-minutes."]}}